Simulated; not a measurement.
{"property": "local vibrational modes of a defect", "host": "zinc-blende GaP", "formula": "GaP", "defect": "an interstitial H", "symbol": "H_i", "charge": "-1", "space_group_of_the_host": "F-43m", "series": ["Local modes of an interstitial atom in zinc-blende GaP", "Local modes of H_i in zinc-blende GaP, by charge", "Local modes of H_i(-1) across hosts"], "method": "Every value is calculated by DFT, and not measured, in the plane-wave PAW program VASP 6.6.1, and is in the meta-GGA r²SCAN unless it's under another method's name. The cell has 64 sites, on the lattice of r²SCAN in our DFT code, with a shifted 2×2×2 k-mesh, a cutoff of 500 eV and the PAW files Ga_d_GW, H_GW and P_GW. Its charge has a uniform background, and its forces no correction for that. Each run began with a rough one in PBEsol, from neutral atoms, whose mismatch in charge can set off a BRMIX warning there. The form and spin that it starts from were the lowest at this charge in HSE06, in a search of many sites, shapes and spins in our DFT code, on an earlier build, in which this charge is stable for some Fermi levels. That leaves out states whose carrier spreads into the host's bands. Such a search misses a lower form in about 4% of cases. r²SCAN relaxed that start, and moved the light atom (H#1) by ±0.02 Å along three axes. The other force constants began as the perfect supercell's in r²SCAN, with guessed springs for new bonds. Those that a local mode needs were then calculated, by further moves along it, until at least 95% of it lay along calculated moves. That analysis is by our own code. To compare methods, r²SCAN, the screened hybrid HSE06 and the GGAs PBEsol and RPBE were each set to relax the defect in a cell of 64 sites with one k-point, and to move it there along the highest of those modes, up to three (only the highest of a degenerate set), allowing for a small change in their shape. All keep that one lattice. Each method's own would change its values. A stretch's anharmonic levels solve Schrödinger's equation on r²SCAN's curve along that mode alone. That leaves out its coupling to bends, rotation and the neighbours' own motion, which matters most for H between two atoms or in a strong hydrogen bond. There is no dispersion term, spin–orbit coupling, temperature or zero-point expansion of the lattice.", "lab_check": "For modes of H, r²SCAN passed a check against 43 measured lines, mostly stretches, in Si, Ge, III–V and II–VI compounds and oxides. Taking the anharmonic fundamental where one is given, it was 3.3% off on average and 12% at worst, and its changes between defects in one host were 15% off, with the right sign in all 61 that were over 3%. Ten of those stretches have only a harmonic value, which was 5% too high on average. With the same anharmonic shifts, HSE06 was about 4% off (mostly too high), PBEsol 6% (mostly too low) and RPBE 3%. Over both H and heavier atoms, 45 isotope shifts were 4.6% off. Most of the measured lines were read in abstracts, reviews and tables, and no mode in a gap of the host's bands was among them.", "known_error": "No larger cell was tried in this host. In silicon, a cell of this size with this k-mesh mostly gave wavenumbers up to 3% lower than one of 216 sites, and another structure for H beside Pt or Ag. Harder PAW files at 950 eV changed 115 defects' modes by 0.5% on average and 7% at most. Moving every atom changed three defects' by at most 0.2%. A mode near a band's edge can count as local in one cell and not in another, and one can be missed if it's weakly localised, above all in a gap, or if it lies mostly on a displaced neighbour. Under 1,000 cm⁻¹ HSE06's values, which come from its forces, are now and then rough. ", "definitions": "A local mode here lies outside the perfect crystal's phonon bands (over 1% above their top, or in a gap and 2.5% clear of them), and has at least 30% of its kinetic energy on the light atoms and their neighbours. The defect's other atoms may have modes of their own, which are given apart, and only where they were calculated and lie over 2% above the bands. The point group is that of the atoms within about 3 Å of the defect, to 0.05 Å. Modes that it makes degenerate are given as one, at their mean, since the cell's shape and its k-points can split them, and can lower the point group too. Wavenumbers are harmonic unless they're called anharmonic, and are for each element's commonest isotope. Whether a mode shows in infrared absorption or Raman scattering isn't calculated. A light atom's force constants and own wavenumbers are with every other atom held, along its three principal axes, and aren't lines of a spectrum. Its quartiles are those of the wavenumbers among which its kinetic energy along that axis is shared once all atoms move. Inside the host's bands these are rough, since they rest mostly on the perfect crystal's force constants, and are no sharp lines. A small v is a vacancy.", "structure_in_r²SCAN": {"shape": "One H lies between the sites, with 1 Ga at 1.72 Å.", "point_group": "C3v", "atoms_Å": {"H#1": "0.000 0.000 0.000", "Ga#2": "-0.992 0.992 -0.992"}, "largest_force_left_eV/Å": 0.005}, "electrons_in_r²SCAN": {"net_spin_μB": 0, "least_gap_within_one_spin_at_the_k_point_eV": 2.1, "energies_of_other_net_spins_above_it_unrelaxed_with_64_sites_and_one_k_point_eV": {"2 μB": 2.19}}, "top_of_the_host's_phonon_bands_in_r²SCAN": "398 cm⁻¹, from the force constants of a perfect cell of 216 sites. Those lack the long-range field of the longest longitudinal optical waves, which may lie higher, or in a gap. Without that field a gap among the optical bands can also close, and a mode in it then isn't listed.", "local_modes": [{"r²SCAN_wavenumber_cm⁻¹": 1323, "degeneracy": 1, "lies": "233% above the host's phonon bands", "motion": "It mainly stretches Ga#2–H#1.", "shares_of_its_kinetic_energy": {"H#1": 0.99}, "moves_for_a_longest_of_1": {"H#1": "0.58 -0.58 0.58"}, "changes_of_bonds_with_those_moves": {"H#1–Ga#2": 1.01}, "direction_of_H#1's_move": "0° from a ⟨111⟩ direction", "isotopes_in_r²SCAN": [{"change": "D in place of H at H#1", "wavenumber_cm⁻¹": 940, "shift_cm⁻¹": -382.8, "ratio_of_H's_to_D's": 1.407}], "anharmonic_in_r²SCAN": {"fundamental_cm⁻¹": "not given, as the stretch pulls on the neighbours too hard for one coordinate to describe it, which makes its harmonic value rough too", "change_in_Ga#2–H#1_in_Å_and_energy_in_eV": ["-0.407 1.060", "-0.203 0.184", "0.000 0.000", "0.203 0.101", "0.407 0.327", "0.610 0.610"]}, "by_method_with_64_sites_and_one_k_point_cm⁻¹": {"r²SCAN": 1325, "HSE06": 1290, "PBEsol": 1188, "RPBE": 1224}, "methods'_range_as_%_of_their_mean": 10.9}, {"r²SCAN_wavenumber_cm⁻¹": 818, "degeneracy": 2, "split_in_this_cell_into_cm⁻¹": [819, 818], "lies": "106% above the host's phonon bands", "motion": "H#1 moves across its bond to Ga#2: a bend, or wag.", "shares_of_its_kinetic_energy": {"H#1": 0.97}, "isotopes_in_r²SCAN": [{"change": "D in place of H at H#1", "wavenumber_cm⁻¹": 589, "shift_cm⁻¹": -229.4, "ratio_of_H's_to_D's": 1.39}], "by_method_with_64_sites_and_one_k_point_cm⁻¹": {"r²SCAN": 848, "HSE06": 838, "PBEsol": 793, "RPBE": 811}, "methods'_range_as_%_of_their_mean": 6.7}], "light_atoms_in_r²SCAN": [{"atom": "H#1", "neighbours_Å": {"Ga#2": 1.718}, "principal_axes": [{"axis": "-0.58 0.58 -0.58", "force_constant_eV/Å²": 6.43, "own_wavenumber_cm⁻¹": 1317, "quartiles_cm⁻¹": [1320, 1320, 1320]}, {"axis": "-0.04 0.69 0.72", "force_constant_eV/Å²": 2.43, "own_wavenumber_cm⁻¹": 809, "quartiles_cm⁻¹": [820, 820, 820]}, {"axis": "0.82 0.44 -0.38", "force_constant_eV/Å²": 2.42, "own_wavenumber_cm⁻¹": 808, "quartiles_cm⁻¹": [820, 820, 820]}], "harmonic_zero_point_energy_saved_by_D_meV": 53}], "bonds_by_method_with_64_sites_and_one_k_point_Å": {"H#1–Ga#2": {"r²SCAN": 1.705, "HSE06": 1.724, "PBEsol": 1.74, "RPBE": 1.738}}, "host_crystal": {"primitive_cell_Å": ["2.7260 -2.7260 0.0000", "-2.7260 0.0000 -2.7260", "2.7260 2.7260 0.0000"], "supercell_matrices": {"64 sites": [[-2, -4, -2], [-2, 0, 2], [-2, 0, -2]]}}, "run_times": ["r²SCAN relaxation, force constants and local modes, in VASP, in the small cell, on a 2×2×2 k-mesh (65 atoms): 2,704 s on 32 vCPUs (AMD EPYC).", "r²SCAN relaxation and displacements, in VASP, in the small cell (65 atoms): 817 s on 16 vCPUs (AMD EPYC).", "HSE06 relaxation and displacements, in VASP, in the small cell (65 atoms): 1,492 s on 32 vCPUs (AMD EPYC).", "PBEsol relaxation and displacements, in VASP, in the small cell (65 atoms): 315 s on 16 vCPUs (AMD EPYC).", "RPBE relaxation and displacements, in VASP, in the small cell (65 atoms): 457 s on 16 vCPUs (AMD EPYC).", "r²SCAN single point at another spin, in VASP, in the small cell (65 atoms): 193 s on 16 vCPUs (AMD EPYC)."]}